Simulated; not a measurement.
{"material": "Pbam Ti₉Se₂(010) on R-3m KPrTe₂(10-14)", "family": "metals on semiconductors and insulators", "design": {"substrate": "KPrTe2", "film": "Ti9Se2", "fit": 1}, "method": "One abrupt interface between two stoichiometric slabs in vacuum, at 0 K, with the film strained to the substrate. Indices are on the axes of each space group's standard setting. Each crystal was relaxed beforehand in r²SCAN+rVV10 in VASP. The learned potential PET-MAD ranked its faces and endings, and with D3 chose the arrangement, and but for magnetic metals and some other magnets set the film's thinning and inner displacements and each slab's far face, which DFT holds as they are. r²SCAN+rVV10 in our DFT code (PAW, 480 eV, dipole correction) relaxed up to 6 Å on each side of the interface, and the same atoms of each slab alone, for up to three pairs of endings. The values are those of the pair with the highest work of separation less the cost of its two cuts, which is the potential's less what the bare slabs gain in DFT. Band edges are those of the unstrained bulk crystals in HSE06, plus any spin–orbit shift from r²SCAN in VASP, lined up by the atoms' potentials in each slab's middle, and followed to the interface along any field there.", "check_against_measurements": {"summary": "The barriers were compared with published measurements on 249 pairs, whatever face was measured and with a pair's two barriers related by its measured gap, and were 0.45 eV off for electrons and 0.53 for holes (root mean square), with the largest misses on wide gaps. Their differences between two substrates under one metal beat predicting none, though for electrons only narrowly without the gaps of over 5 eV, but those between two metals on one substrate didn't: they were 0.44 eV off against 0.38, though 70% of those measured at 0.2 eV or more had the right sign. The works were compared with those of 62 pairs, mostly from liquid drops on ceramics or glass and then raised by 28% (the median by which the solid metals' calculated surface energies exceed their liquids' measured surface tensions), and were 0.76 J/m² too high on average, most of all on nitrides, SiC and diamond, and their differences were worse than predicting none (1.04 against 0.54 J/m²). The dipole is unchecked. Where two metals' barriers were calculated to differ by 0.65 eV or more, the measured difference was typically a third of that, so a ranking of metals is the calculation's, and may not hold in real contacts. The 25 electron barriers that were calculated at 0.6 eV or less, with 1.5 eV or more for holes, were 0.5 eV too low on average. About a fifth of the library was added after this comparison: most of its magnets, ordered alloys and semimetals, every crystal of over 24 atoms, and those with Pr, Nd or a noble gas. Eleven electron barriers with those metals, seven of them Cr's, were then 0.77 eV off, or 0.43 without Cr on BN, which was 2.2 eV too low. Three more were stopped unfinished.", "properties": {"electron barrier": {"bar": "missed, with an error in a change of substrate of 0.63 eV, against a bar of 0.40 and 1.31 for predicting no change", "least_change_taken_as_resolved": "0.65 eV"}, "hole barrier": {"bar": "missed, with an error in a change of substrate of 0.80 eV, against a bar of 0.40 and 1.71 for predicting no change", "least_change_taken_as_resolved": "0.8 eV"}}, "failed": {"a barrier's change between two metals on one substrate": "an error of 0.44 eV, against a bar of 0.40 and 0.38 for predicting no change", "work of separation": "an error in a change of 1.04 J/m², against a bar of 0.45 and 0.54 for predicting no change"}}, "known_limit": "Against measurements of liquid metals on crystals with a gap, this method's works of separation did worse than predicting no change. They are those of ideal, clean faces, and can be many times the measured ones, above all on diamond, SiC and nitrides.", "warnings": ["The 4f electrons of Pr are held in the core, as for a trivalent atom, by pslibrary's PAW files with an added f projector that was set by agreement with VASP.", "In real KPrTe₂, 4f levels can lie inside this gap, which may then be narrower, and neither code has them.", "Nothing tests how far the two crystals would react in time, or whether this interface could be grown. Other faces, endings or oxygen contents can give very different values."], "caution": "Some of these results are doubtful; see the notes after them.", "substrate": {"formula": "KPrTe2", "space_group": "R-3m", "lattice_lengths_A": [4.626, 4.626, 24.361], "face": "(10-14)", "cells_in_the_ending": 1, "outer_planes_before_relaxing": "KPrTe₂, KPrTe₂ at 3.5 Å", "on_the_relaxed_bare_face": "each element's outermost atom lies at a depth of 0.0 Å for Te, 0.1 Å for K and 0.4 Å for Pr", "hse06_gap_eV": 1.6, "r2scan_rvv10_gap_without_spin_orbit_coupling_eV": 1.53, "spin_orbit_coupling_included": true, "bare_ionisation_energy_eV": 4.71, "bare_electron_affinity_eV": 3.1}, "film": {"formula": "Ti9Se2", "space_group": "Pbam", "lattice_lengths_A": [6.796, 15.381, 3.469], "face": "(010)", "cells_in_the_ending": 1, "outer_planes_before_relaxing": "TiSe, Ti at 1.1 Å, Ti at 2.0 Å, Ti at 2.4 Å", "on_the_relaxed_bare_face": "each element's outermost atom lies at a depth of 0.0 Å for Se and 0.2 Å for Ti", "note": "The lattice lengths are the unstrained crystal's, and the bare levels the strained film's.", "bare_work_function_eV": 3.99}, "fit": "4 cells of Ti₉Se₂(010) on 2 of KPrTe₂(10-14), with [10-2] along [1-210], in 89.9 Å² and 144 atoms; the film is strained by +0.3% and −4.9% in the plane and +2.6% along its normal", "values": {"electron_barrier_eV": 0.15, "hole_barrier_eV": 1.45, "work_of_separation_J_per_m2": 0.98, "shortest_distance_across_A": 2.76, "interface_dipole_eV": 0.73}, "standard_errors": {"electron_barrier_eV": 0.2, "hole_barrier_eV": 0.2, "interface_dipole_eV": 0.2}, "definitions": {"electron_barrier_eV": "The substrate's conduction edge less the Fermi level.", "hole_barrier_eV": "The Fermi level less the substrate's valence edge.", "work_of_separation_J_per_m2": "The energy to part the interface into two relaxed slabs, with the film still strained.", "shortest_distance_across_A": "The shortest distance between an atom of the substrate and one of the film.", "interface_dipole_eV": "How far joining raises the film's levels against the substrate's, from where a common vacuum level puts them.", "standard_errors": "Rough allowances for tied endings, a field in a slab, charge in r²SCAN's bands or a semimetal's gap on the k-mesh. They aren't statistical, and leave out the method's own error."}, "search": ["the learned potential PET-MAD, with D3's dispersion, relaxed 32 placings, and has a work of separation of 1.10 J/m² for this one", "KPrTe₂ ends, before relaxing and in one cell of its face, in KPrTe₂, KPrTe₂ at 3.5 Å", "Ti₉Se₂ ends, before relaxing and in one cell of its face, in TiSe, Ti at 1.1 Å, Ti at 2.0 Å, Ti at 2.4 Å", "the potential has no spin, and was given La in place of Pr"], "other_endings": [], "bonding": "shortest distance across 2.76 Å (Ti–Te, the film's atom first); contacts within 1.17 times their covalent radii and 0.7 Å of both atoms' shortest: Ti–Te 8.9 per nm² at 2.76–3.30 Å, Se–Pr 4.4 per nm² at 3.11–3.53 Å, Ti–Pr 4.4 per nm² at 3.24–3.55 Å, Ti–K 3.3 per nm² at 3.37–3.81 Å, Se–K 3.3 per nm² at 3.39–3.75 Å", "structure": {"cell_A": [[9.252, 0.0, 0.0], [0.0, 9.72, 0.0], [0.0, 0.0, 50.4]], "symbols": "Te K Pr Te Te K Pr Te Te K Pr Te Te K Pr Te Te K Pr Te Te K Pr Te Te K Pr Te Te K Pr Te Te K Pr Te Te K Pr Te Te K Pr Te Te K Pr Te Te K Pr Te Te K Pr Te Ti Se Ti Ti Ti Ti Ti Ti Ti Se Ti Ti Se Ti Ti Ti Ti Ti Ti Ti Se Ti Ti Se Ti Ti Ti Ti Ti Ti Ti Se Ti Ti Se Ti Ti Ti Ti Ti Ti Ti Se Ti Ti Se Ti Ti Ti Ti Ti Ti Ti Se Ti Ti Se Ti Ti Ti Ti Ti Ti Ti Se Ti Ti Se Ti Ti Ti Ti Ti Ti Ti Se Ti Ti Se Ti Ti Ti Ti Ti Ti Ti Se Ti", "substrate_atoms": 56, "positions_from_the_learned_potential_A": [[2.32, 8.75, 6.68], [0.01, 6.1, 6.84], [0.0, 1.12, 7.08], [2.31, 3.39, 7.0], [4.63, 1.26, 10.2], [2.31, 8.35, 10.22], [2.31, 3.52, 10.23], [9.25, 5.74, 10.36], [2.31, 3.55, 13.48], [0.0, 0.91, 13.62], [0.0, 5.77, 13.62], [2.31, 8.0, 13.75], [4.63, 5.75, 16.83], [2.31, 3.11, 16.96], [2.31, 7.97, 16.96], [0.0, 0.48, 17.1], [2.31, 7.95, 20.18], [0.0, 5.32, 20.31], [0.0, 0.46, 20.31], [2.31, 2.68, 20.45], [4.6, 0.45, 23.54], [2.24, 7.51, 23.63], [2.35, 2.77, 23.64], [9.19, 4.88, 23.89], [2.56, 2.96, 26.77], [0.27, 0.34, 27.08], [9.04, 4.65, 27.1], [1.98, 6.93, 27.99], [6.94, 8.75, 6.68], [4.63, 6.1, 6.84], [4.63, 1.12, 7.08], [6.94, 3.39, 7.0], [9.25, 1.26, 10.2], [6.94, 8.35, 10.22], [6.94, 3.52, 10.23], [4.62, 5.74, 10.36], [6.94, 3.55, 13.48], [4.63, 0.91, 13.62], [4.63, 5.77, 13.62], [6.94, 8.0, 13.75], [9.25, 5.75, 16.83], [6.94, 3.11, 16.96], [6.94, 7.97, 16.96], [4.63, 0.48, 17.1], [6.94, 7.95, 20.18], [4.63, 5.32, 20.31], [4.63, 0.46, 20.31], [6.94, 2.68, 20.45], [0.01, 0.52, 23.63], [6.98, 7.57, 23.49], [6.9, 2.68, 23.6], [4.71, 5.0, 24.02], [6.58, 2.34, 27.78], [4.32, 9.49, 26.77], [4.88, 5.29, 27.41], [7.26, 7.4, 26.74], [5.32, 5.56, 43.65], [7.38, 0.51, 43.72], [5.64, 8.34, 42.86], [8.16, 8.63, 41.82], [3.94, 6.55, 41.56], [6.41, 6.73, 40.68], [6.55, 9.35, 39.69], [4.62, 4.84, 39.41], [4.87, 7.51, 38.42], [3.08, 5.66, 37.56], [7.48, 7.88, 37.33], [5.16, 5.44, 36.09], [5.39, 8.09, 35.87], [7.18, 0.22, 35.0], [6.92, 7.27, 34.03], [4.19, 6.95, 33.75], [4.18, 4.32, 32.81], [6.33, 8.91, 31.83], [5.82, 6.19, 31.6], [3.36, 5.86, 30.45], [5.05, 7.81, 29.71], [7.58, 7.94, 29.51], [3.01, 7.99, 43.65], [5.06, 2.94, 43.72], [3.32, 1.05, 42.86], [5.85, 1.34, 41.82], [1.62, 8.98, 41.56], [4.1, 9.16, 40.68], [4.23, 2.06, 39.69], [2.31, 7.27, 39.41], [2.55, 0.22, 38.42], [0.76, 8.09, 37.56], [5.16, 0.59, 37.33], [2.85, 7.87, 36.09], [3.08, 0.8, 35.87], [4.87, 2.65, 35.0], [4.64, 9.71, 34.01], [1.96, 9.31, 33.74], [1.77, 6.72, 32.61], [3.86, 1.74, 31.87], [3.56, 8.65, 31.61], [0.97, 8.39, 30.43], [2.77, 0.51, 29.73], [5.34, 0.73, 29.8], [0.7, 0.7, 43.65], [2.75, 5.37, 43.72], [1.01, 3.48, 42.86], [3.54, 3.77, 41.82], [8.56, 1.69, 41.56], [1.79, 1.87, 40.68], [1.92, 4.49, 39.69], [9.25, 9.7, 39.41], [0.24, 2.65, 38.42], [7.7, 0.8, 37.56], [2.85, 3.02, 37.33], [0.54, 0.58, 36.09], [0.76, 3.23, 35.87], [2.55, 5.08, 35.0], [2.31, 2.39, 34.04], [8.81, 2.1, 33.75], [8.76, 9.23, 32.79], [1.74, 4.01, 31.93], [1.2, 1.33, 31.6], [7.96, 1.04, 30.41], [0.42, 2.98, 29.78], [2.94, 3.1, 29.56], [7.63, 3.13, 43.65], [0.44, 7.8, 43.72], [7.95, 5.91, 42.86], [1.23, 6.2, 41.82], [6.25, 4.12, 41.56], [8.72, 4.3, 40.68], [8.86, 6.92, 39.69], [6.94, 2.41, 39.41], [7.18, 5.08, 38.42], [5.39, 3.23, 37.56], [0.54, 5.45, 37.33], [7.48, 3.01, 36.09], [7.7, 5.66, 35.87], [0.24, 7.51, 35.0], [0.01, 4.86, 34.0], [6.59, 4.46, 33.76], [6.39, 1.83, 32.61], [8.44, 6.66, 31.9], [8.14, 3.79, 31.65], [5.54, 3.51, 30.42], [7.38, 5.35, 29.74], [0.7, 5.58, 30.06]], "relaxed_positions_A": [[2.32, 8.75, 6.68], [0.01, 6.1, 6.84], [0.0, 1.12, 7.08], [2.31, 3.39, 7.0], [4.63, 1.26, 10.2], [2.31, 8.35, 10.22], [2.31, 3.52, 10.23], [9.25, 5.74, 10.36], [2.31, 3.55, 13.48], [0.0, 0.91, 13.62], [0.0, 5.77, 13.62], [2.31, 8.0, 13.75], [4.63, 5.75, 16.83], [2.31, 3.11, 16.96], [2.31, 7.97, 16.96], [0.0, 0.48, 17.1], [2.31, 7.95, 20.18], [0.0, 5.32, 20.31], [0.0, 0.46, 20.31], [2.31, 2.68, 20.45], [4.61, 0.42, 23.48], [2.23, 7.44, 23.71], [2.35, 2.75, 23.66], [9.2, 4.82, 23.83], [2.54, 2.84, 26.78], [0.23, 0.2, 26.96], [8.97, 4.5, 27.06], [1.95, 6.88, 27.83], [6.94, 8.75, 6.68], [4.63, 6.1, 6.84], [4.63, 1.12, 7.08], [6.94, 3.39, 7.0], [9.25, 1.26, 10.2], [6.94, 8.35, 10.22], [6.94, 3.52, 10.23], [4.62, 5.74, 10.36], [6.94, 3.55, 13.48], [4.63, 0.91, 13.62], [4.63, 5.77, 13.62], [6.94, 8.0, 13.75], [9.25, 5.75, 16.83], [6.94, 3.11, 16.96], [6.94, 7.97, 16.96], [4.63, 0.48, 17.1], [6.94, 7.95, 20.18], [4.63, 5.32, 20.31], [4.63, 0.46, 20.31], [6.94, 2.68, 20.45], [0.02, 0.47, 23.53], [6.96, 7.51, 23.46], [6.9, 2.64, 23.62], [4.69, 4.92, 23.93], [6.61, 2.23, 27.61], [4.32, 9.38, 26.7], [4.83, 5.1, 27.35], [7.2, 7.23, 26.68], [5.28, 5.48, 43.6], [7.34, 0.43, 43.66], [5.6, 8.26, 42.8], [8.13, 8.55, 41.76], [3.9, 6.47, 41.5], [6.37, 6.65, 40.62], [6.51, 9.27, 39.63], [4.59, 4.76, 39.35], [4.83, 7.43, 38.36], [3.04, 5.58, 37.5], [7.44, 7.8, 37.27], [5.12, 5.36, 36.04], [5.35, 8.01, 35.81], [7.14, 0.15, 34.94], [6.91, 7.23, 33.94], [4.17, 6.8, 33.62], [4.19, 4.24, 32.59], [6.35, 8.9, 31.76], [5.8, 6.11, 31.46], [3.3, 5.93, 30.4], [5.05, 7.79, 29.61], [7.59, 7.89, 29.41], [2.97, 7.91, 43.6], [5.02, 2.86, 43.66], [3.28, 0.97, 42.8], [5.81, 1.26, 41.76], [1.58, 8.9, 41.5], [4.06, 9.08, 40.62], [4.19, 1.98, 39.63], [2.27, 7.19, 39.35], [2.52, 0.14, 38.36], [0.73, 8.01, 37.5], [5.12, 0.51, 37.27], [2.81, 7.79, 36.04], [3.04, 0.72, 35.81], [4.83, 2.58, 34.94], [4.63, 9.64, 33.94], [1.91, 9.34, 33.66], [1.74, 6.85, 32.58], [3.98, 1.67, 31.84], [3.57, 8.6, 31.56], [0.9, 8.39, 30.39], [2.8, 0.51, 29.66], [5.41, 0.68, 29.73], [0.66, 0.62, 43.6], [2.71, 5.29, 43.66], [0.97, 3.4, 42.8], [3.5, 3.69, 41.76], [8.52, 1.61, 41.5], [1.75, 1.79, 40.62], [1.88, 4.41, 39.63], [9.21, 9.62, 39.35], [0.2, 2.57, 38.36], [7.66, 0.72, 37.5], [2.81, 2.94, 37.27], [0.5, 0.5, 36.04], [0.73, 3.15, 35.81], [2.52, 5.01, 34.94], [2.3, 2.36, 33.94], [8.82, 1.99, 33.68], [8.71, 9.06, 32.83], [1.72, 4.15, 31.96], [1.21, 1.3, 31.55], [8.02, 0.96, 30.3], [0.48, 2.97, 29.71], [3.05, 3.16, 29.64], [7.6, 3.05, 43.6], [0.4, 7.72, 43.66], [7.91, 5.83, 42.8], [1.19, 6.12, 41.76], [6.21, 4.04, 41.5], [8.69, 4.22, 40.62], [8.82, 6.84, 39.63], [6.9, 2.33, 39.35], [7.14, 5.0, 38.36], [5.35, 3.15, 37.5], [0.5, 5.37, 37.27], [7.44, 2.93, 36.04], [7.66, 5.58, 35.81], [0.2, 7.44, 34.94], [-0.03, 4.8, 33.95], [6.52, 4.43, 33.67], [6.47, 1.84, 32.55], [8.47, 6.58, 31.83], [8.17, 3.72, 31.6], [5.67, 3.38, 30.34], [7.41, 5.28, 29.64], [0.73, 5.57, 29.94]], "largest_force_eV_per_A": 0.066}, "notes_on_the_results": {"warnings": ["The Fermi level has reached r²SCAN's own conduction band, whose carriers hold it back, so the barriers are less sure. The edges are read just behind the relaxed atoms."]}, "run_times": ["structure search with the learned potential PET-MAD and D3 (144 atoms): 301 s on 16 vCPUs (AMD EPYC).", "r²SCAN+rVV10 potentials and edges of a bulk crystal in our DFT code (4 atoms): 7 s on 16 vCPUs (Intel Xeon).", "HSE06 band edges of a bulk crystal in our DFT code (4 atoms): 36 s on 16 vCPUs (AMD EPYC).", "r²SCAN+rVV10 relaxation of a slab in our DFT code, 3 runs (56 to 144 atoms): 102 to 1,743 s each on 16 vCPUs (Intel Xeon).", "r²SCAN+rVV10 single point of a slab in our DFT code (144 atoms): 340 s on 60 vCPUs (AMD EPYC).", "r²SCAN+rVV10 single point of a slab in our DFT code, 2 runs (56 to 88 atoms): 122 to 304 s each on 16 vCPUs (Intel Xeon)."]}